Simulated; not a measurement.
{"formula": "Sn2TeAt2", "space_group": "R-3m", "property": "Bader charges", "method": {"name": "r²SCAN+rVV10, with Bader's analysis of the density", "program": "our DFT code", "known_error": "In our tests on over 100 crystals, our DFT code's and VASP's mean charges of an element differed by 0.01 e in the median, and by about 0.3 e at most, in perchlorates, where our DFT code's match a calculation with all the electrons."}, "notes": ["A Bader charge is not an oxidation state: in a salt it's usually smaller, and in an alloy it also counts how the atoms share the space.", "Our own script averages the atoms' charges, and gives any maximum of the density on a bond between two like atoms of a non-metal or metalloid to those atoms.", "The values leave out spin–orbit coupling.", "The remaining notes are on the crystal's structure and ground state.", "Nearly all the compounds of At from which the hull is built are copies of like elements' compounds, so a missing competing phase is likelier than usual.", "Spin–orbit coupling, left out unless a result names it, is strong in At. In our r²SCAN tests it raised four astatides' formation energies by 0.2 eV per At atom, lowered KAtF₄'s by as much, and narrowed the astatides' gaps by up to 0.9 eV.", "The ground state's two gaps alone don't show whether spin–orbit coupling has inverted the bands.", "Without spin–orbit coupling, a narrow gap in r²SCAN+rVV10 of a compound of Sb, Te, Hg or Tl can be too wide as well as too narrow.", "With spin–orbit coupling a gap in r²SCAN+rVV10 is usually too narrow, unless the bands are inverted, so it needn't be nearer the real one than the gap without."], "structure": {"cell": {"a": 4.508, "c": 32.584}, "sites": [["Sn", "6c", 0, 0, 0.3891], ["Te", "3a", 0, 0, 0], ["At", "6c", 0, 0, 0.2172]], "relaxed_in": "r²SCAN+rVV10", "starting_structure": "a guess, made by putting other elements into another crystal's structure, with its cell estimated from like compounds, by learned potentials and a fit to DFT's volumes"}, "values": {"mean_charges_e": {"Sn": 0.76, "Te": -0.74, "At": -0.39}, "mean_basin_volumes_Å3": {"Sn": 26.2, "Te": 38.7, "At": 50.0}}, "ground_state": {"method": "r²SCAN+rVV10", "program": "our DFT code", "energy_above_hull_meV_per_atom": 8, "magnetic_order": "none"}, "run_times": {"this_property": ["Our DFT code, r²SCAN+rVV10 single point with Bader charges (5 atoms, 256 k-points): 11 s on 4 vCPUs (AMD EPYC)."]}}